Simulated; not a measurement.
{"formula": "LaPt4Zn", "space_group": "P-6m2", "property": "plasma frequency and Fermi velocity", "method": {"name": "r²SCAN", "program": "The DFT code and BoltzTraP2 26.3.1", "known_error": "In our tests on 28 metals, its plasma frequencies missed the measured ones by 13% in the median and were mostly too high, most of all in the magnets Fe and FeSn, at 1.7 and 2.6 times the measured."}, "notes": ["BoltzTraP2 interpolated the bands from 396 irreducible k-points. The sums over the Fermi surface are at 300 K, without spin–orbit coupling. The plasma frequency is Drude's, unscreened. All electrons are taken to have one mean free path λ, which isn't calculated. Correlations that make electrons heavier are left out."], "values": {"plasma_frequency_eV": 3.83, "rms_fermi_velocity_1e5_m_per_s": 4.08, "resistivity_times_mean_free_path_1e-16_ohm_m2": 15.0, "lowest_plasma_frequency_eV": 3.48, "highest_plasma_frequency_eV": 4.46, "resistivity_times_mean_free_path_along_best_axis_1e-16_ohm_m2": 11.4, "resistivity_times_mean_free_path_along_worst_axis_1e-16_ohm_m2": 18.0}, "structure": {"cell": {"a": 5.464, "c": 4.284}, "sites": [["La", "1a", 0, 0, 0], ["Pt", "1c", "1/3", "2/3", 0], ["Pt", "3k", 0.5018, 0.4982, 0.5], ["Zn", "1e", "2/3", "1/3", 0]], "relaxed_in": "r²SCAN", "starting_structure": "a guess, made by putting other elements into another crystal's structure, and relaxing or resizing it with learned potentials"}, "ground_state": {"method": "r²SCAN", "program": "dft", "energy_above_hull_meV_per_atom": 51, "magnetic_order": "none"}, "notes_on_the_results": {"notes": ["The plasma frequency is 3.48 eV in the ab plane and 4.46 along c, with a root mean square of 3.83. On their own k-mesh, these sums have 0.62 states per eV and atom at the Fermi level.", "The resistivity times λ is 18.0 × 10⁻¹⁶ Ω m² in the ab plane and 11.4 along c, with a harmonic mean of 15.0.", "The remaining notes are on the crystal's structure and ground state.", "The crystal lies 51 meV per atom above another structure of this formula, one built by analogy with a form of LaNi₄Al, in space group Cmmm."]}, "run_times": {"this_property": ["r²SCAN single point with band energies, 4 runs (6 atoms, 441 k-points): from 22 s (bands at 72 k-points) to 29 s (bands at 320 k-points) on 4 vCPUs, summing to 1.7 min.", "r²SCAN single point with band energies (6 atoms, 441 k-points, bands at 396 k-points): 9 s on 16 vCPUs (AMD EPYC).", "BoltzTraP2, band interpolation and Boltzmann transport, 3 runs (6 atoms, 6 bands): from 4 s (72 irreducible k-points) to 5 s (152 irreducible k-points) on 4 vCPUs (AMD EPYC), summing to 13 s.", "Together these used 10 vCPU-minutes."]}}